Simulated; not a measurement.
{"material": "Pmmn Cu₃Ge(001) on C2/c MgGeO₃(110)", "family": "metals on semiconductors and insulators", "design": {"substrate": "MgGeO3", "film": "Cu3Ge", "fit": 1}, "method": "One abrupt interface between two stoichiometric slabs in vacuum, at 0 K, with the film strained to the substrate. Indices are on the axes of each space group's standard setting. Each crystal was relaxed beforehand in r²SCAN+rVV10 in VASP. The learned potential PET-MAD ranked its faces and endings, and with D3 chose the arrangement, and but for magnetic metals and some other magnets set the film's thinning and inner displacements and each slab's far face, which DFT holds as they are. r²SCAN+rVV10 in our DFT code (PAW, 480 eV, dipole correction) relaxed up to 6 Å on each side of the interface, and the same atoms of each slab alone, for up to three pairs of endings. The values are those of the pair with the highest work of separation less the cost of its two cuts, which is the potential's less what the bare slabs gain in DFT. Band edges are those of the unstrained bulk crystals in HSE06, plus any spin–orbit shift from r²SCAN in VASP, lined up by the atoms' potentials in each slab's middle, and followed to the interface along any field there.", "check_against_measurements": {"summary": "The barriers were compared with published measurements on 249 pairs, whatever face was measured and with a pair's two barriers related by its measured gap, and were 0.45 eV off for electrons and 0.53 for holes (root mean square), with the largest misses on wide gaps. Their differences between two substrates under one metal beat predicting none, though for electrons only narrowly without the gaps of over 5 eV, but those between two metals on one substrate didn't: they were 0.44 eV off against 0.38, though 70% of those measured at 0.2 eV or more had the right sign. The works were compared with those of 62 pairs, mostly from liquid drops on ceramics or glass and then raised by 28% (the median by which the solid metals' calculated surface energies exceed their liquids' measured surface tensions), and were 0.76 J/m² too high on average, most of all on nitrides, SiC and diamond, and their differences were worse than predicting none (1.04 against 0.54 J/m²). The dipole is unchecked. Where two metals' barriers were calculated to differ by 0.65 eV or more, the measured difference was typically a third of that, so a ranking of metals is the calculation's, and may not hold in real contacts. The 25 electron barriers that were calculated at 0.6 eV or less, with 1.5 eV or more for holes, were 0.5 eV too low on average. About a fifth of the library was added after this comparison: most of its magnets, ordered alloys and semimetals, every crystal of over 24 atoms, and those with Pr, Nd or a noble gas. Eleven electron barriers with those metals, seven of them Cr's, were then 0.77 eV off, or 0.43 without Cr on BN, which was 2.2 eV too low. Three more were stopped unfinished.", "properties": {"electron barrier": {"bar": "missed, with an error in a change of substrate of 0.63 eV, against a bar of 0.40 and 1.31 for predicting no change", "least_change_taken_as_resolved": "0.65 eV"}, "hole barrier": {"bar": "missed, with an error in a change of substrate of 0.80 eV, against a bar of 0.40 and 1.71 for predicting no change", "least_change_taken_as_resolved": "0.8 eV"}}, "failed": {"a barrier's change between two metals on one substrate": "an error of 0.44 eV, against a bar of 0.40 and 0.38 for predicting no change", "work of separation": "an error in a change of 1.04 J/m², against a bar of 0.45 and 0.54 for predicting no change"}}, "known_limit": "Against measurements of liquid metals on crystals with a gap, this method's works of separation did worse than predicting no change. They are those of ideal, clean faces, and can be many times the measured ones, above all on diamond, SiC and nitrides.", "warnings": ["Nothing tests how far the two crystals would react in time, or whether this interface could be grown. Other faces, endings or oxygen contents can give very different values."], "caution": "Some of these results are doubtful; see the notes after them.", "substrate": {"formula": "MgGeO3", "space_group": "C2/c", "lattice_lengths_A": [9.559, 8.865, 5.145], "face": "(110)", "cells_in_the_ending": 1, "outer_planes_before_relaxing": "O, MgO at 0.6 Å, GeO at 1.2 Å, MgO at 1.6 Å", "on_the_relaxed_bare_face": "each element's outermost atom lies at a depth of 0.0 Å for O, 0.7 Å for Mg and 1.0 Å for Ge", "hse06_gap_eV": 4.59, "r2scan_rvv10_gap_without_spin_orbit_coupling_eV": 3.4, "spin_orbit_coupling_included": true, "bare_ionisation_energy_eV": 8.17, "bare_electron_affinity_eV": 3.58}, "film": {"formula": "Cu3Ge", "space_group": "Pmmn", "lattice_lengths_A": [4.158, 5.218, 4.519], "face": "(001)", "cells_in_the_ending": 1, "outer_planes_before_relaxing": "Cu₂, CuGe at 0.8 Å, CuGe at 2.3 Å", "on_the_relaxed_bare_face": "each element's outermost atom lies at a depth of 0.0 Å for Cu and 0.3 Å for Ge", "note": "The lattice lengths are the unstrained crystal's, and the bare levels the strained film's.", "bare_work_function_eV": 4.6}, "fit": "3 cells of Cu₃Ge(001) on 2 of MgGeO₃(110), with [110] along [1-10], in 66.5 Å² and 192 atoms; the film is strained by +4.9% and −2.6% in the plane and −0.8% along its normal", "values": {"electron_barrier_eV": 0.37, "hole_barrier_eV": 4.22, "work_of_separation_J_per_m2": 0.84, "shortest_distance_across_A": 2.0, "interface_dipole_eV": 0.65}, "standard_errors": {"work_of_separation_J_per_m2": 0.06, "electron_barrier_eV": 0.2, "hole_barrier_eV": 0.2, "interface_dipole_eV": 0.21, "shortest_distance_across_A": 0.01}, "definitions": {"electron_barrier_eV": "The substrate's conduction edge less the Fermi level.", "hole_barrier_eV": "The Fermi level less the substrate's valence edge.", "work_of_separation_J_per_m2": "The energy to part the interface into two relaxed slabs, with the film still strained.", "shortest_distance_across_A": "The shortest distance between an atom of the substrate and one of the film.", "interface_dipole_eV": "How far joining raises the film's levels against the substrate's, from where a common vacuum level puts them.", "standard_errors": "Rough allowances for tied endings, a field in a slab, charge in r²SCAN's bands or a semimetal's gap on the k-mesh. They aren't statistical, and leave out the method's own error."}, "search": ["the learned potential PET-MAD, with D3's dispersion, relaxed 32 placings of 2 pairs of endings, and has a work of separation of 0.97 J/m² for this one", "MgGeO₃ ends, before relaxing and in one cell of its face, in O, MgO at 0.6 Å, GeO at 1.2 Å, MgO at 1.6 Å", "Cu₃Ge ends, before relaxing and in one cell of its face, in Cu₂, CuGe at 0.8 Å, CuGe at 2.3 Å"], "other_endings": ["in the same DFT with Cu₃Ge ending in CuGe, Cu₂ at 0.8 Å, Cu₂ at 2.3 Å, CuGe at 3.0 Å, which ranks 0.02 J/m² behind: electron barrier 0.36 eV, hole barrier 4.22 eV, dipole +0.77 eV and work of separation 0.72 J/m², with a bare work function of 4.71 eV for Cu₃Ge and Ge–O nearest across (its joined cell's furthest atom, of Cu, moved 0.20 Å; less sure, for charge in r²SCAN's own bands)", "another pair of endings ties with the first, in this ranking or in the potential's alone, so its values could have come first"], "bonding": "shortest distance across 2.00 Å (Cu–O, the film's atom first); contacts within 1.17 times their covalent radii and 0.7 Å of both atoms' shortest: Cu–O 4.5 per nm² at 2.00–2.31 Å, Cu–Mg 1.5 per nm² at 2.84 Å, Ge–Mg 1.5 per nm² at 2.90 Å", "structure": {"cell_A": [[-0.867, 6.461, 0.0], [-10.291, 0.0, 0.0], [0.0, 0.0, 46.08]], "symbols": "O Mg O Ge O Mg O O Ge O O Ge O O Mg O Ge O Mg O O Mg O Ge O Mg O O Ge O O Ge O O Mg O Ge O Mg O O Mg O Ge O Mg O O Ge O O Ge O O Mg O Ge O Mg O O Mg O Ge O Mg O O Ge O O Ge O O Mg O Ge O Mg O O Mg O Ge O Mg O O Ge O O Ge O O Mg O Ge O Mg O O Mg O Ge O Mg O O Ge O O Ge O O Mg O Ge O Mg O Cu Cu Ge Cu Cu Ge Cu Cu Cu Cu Ge Cu Cu Ge Cu Cu Cu Cu Ge Cu Cu Ge Cu Cu Cu Cu Ge Cu Cu Ge Cu Cu Cu Cu Ge Cu Cu Ge Cu Cu Cu Cu Ge Cu Cu Ge Cu Cu Cu Cu Ge Cu Cu Ge Cu Cu Cu Cu Ge Cu Cu Ge Cu Cu Cu Cu Ge Cu Cu Ge Cu Cu", "substrate_atoms": 120, "positions_from_the_learned_potential_A": [[-1.58, 6.32, 6.86], [-1.41, 1.53, 7.52], [-2.16, 3.43, 7.49], [-1.49, 4.98, 7.88], [-3.13, 1.02, 8.22], [-3.79, 2.86, 8.65], [-4.91, 4.7, 8.47], [-0.39, 1.97, 9.15], [-4.07, 6.11, 9.25], [-2.38, 5.46, 9.45], [-2.85, 2.82, 10.46], [-1.16, 2.24, 10.66], [-4.78, 6.4, 10.78], [-5.44, 3.66, 11.34], [-1.33, 5.56, 11.4], [-1.26, 0.99, 11.86], [-3.75, 3.4, 11.91], [-3.0, 4.87, 12.32], [-3.02, 0.2, 12.61], [-3.84, 2.1, 13.04], [-5.64, 5.88, 13.37], [-0.45, 1.31, 13.79], [-1.34, 3.11, 14.09], [-5.73, 4.58, 14.53], [-2.2, 0.52, 14.53], [-3.02, 2.4, 14.94], [-4.03, 4.31, 15.08], [-4.7, 1.5, 15.6], [-3.16, 5.74, 15.76], [-1.46, 5.17, 16.0], [-2.01, 2.42, 16.86], [-0.31, 1.85, 17.1], [-3.91, 6.09, 17.25], [-4.58, 3.29, 17.78], [-5.59, 5.2, 17.91], [-0.4, 0.62, 18.33], [-2.88, 3.01, 18.33], [-2.13, 4.49, 18.77], [-3.02, 6.28, 19.06], [-2.97, 1.72, 19.49], [-4.77, 5.5, 19.82], [-4.73, 0.93, 20.24], [-0.48, 2.72, 20.53], [-4.87, 4.19, 20.94], [-1.34, 0.14, 21.04], [-2.16, 2.03, 21.39], [-3.2, 3.94, 21.57], [-3.82, 1.15, 22.08], [-2.31, 5.36, 22.23], [-5.76, 4.76, 22.41], [-1.13, 2.12, 23.33], [-4.59, 1.47, 23.57], [-3.01, 5.6, 23.79], [-3.76, 2.91, 24.32], [-4.78, 4.79, 24.21], [-4.67, 0.14, 24.65], [-2.04, 2.64, 24.8], [-1.23, 4.08, 25.36], [-2.03, 6.0, 25.53], [-2.03, 1.28, 25.84], [-6.72, 6.32, 6.86], [-6.56, 1.53, 7.52], [-7.31, 3.43, 7.49], [-6.63, 4.98, 7.88], [-8.28, 1.02, 8.22], [-8.94, 2.86, 8.65], [-10.05, 4.7, 8.47], [-5.54, 1.97, 9.15], [-9.21, 6.11, 9.25], [-7.52, 5.46, 9.45], [-7.99, 2.82, 10.46], [-6.3, 2.24, 10.66], [-9.93, 6.4, 10.78], [-10.58, 3.66, 11.34], [-6.48, 5.56, 11.4], [-6.4, 0.99, 11.86], [-8.89, 3.4, 11.91], [-8.14, 4.87, 12.32], [-8.17, 0.2, 12.61], [-8.98, 2.1, 13.04], [-10.79, 5.88, 13.37], [-5.59, 1.31, 13.79], [-6.48, 3.11, 14.09], [-10.88, 4.58, 14.53], [-7.35, 0.52, 14.53], [-8.17, 2.4, 14.94], [-9.18, 4.31, 15.08], [-9.85, 1.5, 15.6], [-8.31, 5.74, 15.76], [-6.61, 5.17, 16.0], [-7.15, 2.42, 16.86], [-5.45, 1.85, 17.1], [-9.06, 6.09, 17.25], [-9.73, 3.29, 17.78], [-10.74, 5.2, 17.91], [-5.54, 0.62, 18.33], [-8.02, 3.01, 18.33], [-7.27, 4.49, 18.77], [-8.17, 6.28, 19.06], [-8.12, 1.72, 19.49], [-9.92, 5.5, 19.82], [-9.87, 0.93, 20.24], [-5.62, 2.72, 20.53], [-10.02, 4.19, 20.94], [-6.49, 0.14, 21.03], [-7.3, 2.04, 21.39], [-8.34, 3.94, 21.56], [-8.97, 1.15, 22.08], [-7.46, 5.35, 22.22], [-10.91, 4.76, 22.41], [-6.27, 2.13, 23.33], [-9.73, 1.47, 23.57], [-8.17, 5.59, 23.77], [-8.9, 2.91, 24.32], [-9.94, 4.78, 24.21], [-9.81, 0.14, 24.66], [-7.18, 2.66, 24.81], [-6.37, 4.09, 25.37], [-7.2, 6.01, 25.47], [-7.16, 1.3, 25.85], [-9.36, 2.86, 39.22], [-7.92, 4.99, 39.22], [-6.78, 2.85, 38.88], [-8.21, 0.7, 38.73], [-8.65, 3.93, 37.08], [-10.07, 1.78, 37.1], [-7.48, 1.78, 36.48], [-6.09, 3.93, 36.48], [-9.37, 2.85, 34.94], [-7.92, 5.01, 34.94], [-6.78, 2.85, 34.27], [-8.21, 0.7, 34.23], [-8.64, 3.93, 32.77], [-10.07, 1.78, 32.74], [-7.48, 1.78, 32.03], [-6.09, 3.93, 32.04], [-9.37, 2.86, 30.55], [-7.93, 5.0, 30.56], [-6.79, 2.87, 29.81], [-8.22, 0.71, 29.88], [-8.66, 3.98, 28.24], [-10.04, 1.82, 28.26], [-7.47, 1.77, 27.75], [-6.06, 3.98, 27.58], [-2.79, 5.01, 39.22], [-0.48, 0.69, 39.22], [-10.5, 5.0, 38.88], [-1.63, 2.85, 38.73], [-2.08, 6.09, 37.08], [-3.5, 3.93, 37.1], [-0.91, 3.94, 36.48], [-9.81, 6.08, 36.48], [-2.8, 5.01, 34.94], [-0.48, 0.7, 34.94], [-10.5, 5.01, 34.27], [-1.64, 2.85, 34.23], [-2.07, 6.08, 32.77], [-3.5, 3.93, 32.74], [-0.93, 3.93, 32.02], [-9.8, 6.09, 32.04], [-2.82, 5.0, 30.54], [-0.47, 0.71, 30.54], [-10.51, 4.99, 29.87], [-1.63, 2.88, 29.79], [-2.05, 6.04, 28.36], [-3.5, 3.93, 28.18], [-0.87, 3.96, 27.56], [-9.86, 6.12, 27.74], [-5.64, 0.71, 39.22], [-4.2, 2.84, 39.22], [-3.06, 0.7, 38.88], [-5.35, 5.0, 38.73], [-4.93, 1.78, 37.08], [-7.22, 6.08, 37.1], [-4.63, 6.09, 36.48], [-2.37, 1.77, 36.48], [-5.65, 0.7, 34.94], [-4.2, 2.85, 34.94], [-3.07, 0.7, 34.27], [-5.36, 5.01, 34.23], [-4.92, 1.78, 32.77], [-7.22, 6.08, 32.74], [-4.63, 6.08, 32.04], [-2.35, 1.79, 32.02], [-5.63, 0.7, 30.56], [-4.19, 2.86, 30.57], [-3.04, 0.71, 29.88], [-5.36, 4.96, 29.87], [-4.91, 1.8, 28.36], [-7.2, 6.06, 28.36], [-4.64, 6.07, 27.76], [-2.37, 1.75, 27.73]], "relaxed_positions_A": [[-1.58, 6.32, 6.86], [-1.41, 1.53, 7.52], [-2.16, 3.43, 7.49], [-1.49, 4.98, 7.88], [-3.13, 1.02, 8.22], [-3.79, 2.86, 8.65], [-4.91, 4.7, 8.47], [-0.39, 1.97, 9.15], [-4.07, 6.11, 9.25], [-2.38, 5.46, 9.45], [-2.85, 2.82, 10.46], [-1.16, 2.24, 10.66], [-4.78, 6.4, 10.78], [-5.44, 3.66, 11.34], [-1.33, 5.56, 11.4], [-1.26, 0.99, 11.86], [-3.75, 3.4, 11.91], [-3.0, 4.87, 12.32], [-3.02, 0.2, 12.61], [-3.84, 2.1, 13.04], [-5.64, 5.88, 13.37], [-0.45, 1.31, 13.79], [-1.34, 3.11, 14.09], [-5.73, 4.58, 14.53], [-2.2, 0.52, 14.53], [-3.02, 2.4, 14.94], [-4.03, 4.31, 15.08], [-4.7, 1.5, 15.6], [-3.16, 5.74, 15.76], [-1.46, 5.17, 16.0], [-2.01, 2.42, 16.86], [-0.31, 1.85, 17.1], [-3.91, 6.09, 17.25], [-4.58, 3.29, 17.78], [-5.59, 5.2, 17.91], [-0.4, 0.62, 18.33], [-2.88, 3.01, 18.33], [-2.13, 4.49, 18.77], [-3.02, 6.28, 19.06], [-2.97, 1.72, 19.49], [-4.77, 5.5, 19.82], [-4.73, 0.93, 20.24], [-0.48, 2.73, 20.5], [-4.87, 4.19, 20.95], [-1.34, 0.14, 21.02], [-2.15, 2.03, 21.4], [-3.19, 3.94, 21.54], [-3.84, 1.17, 22.06], [-2.31, 5.36, 22.23], [-5.76, 4.77, 22.41], [-1.13, 2.13, 23.3], [-4.6, 1.49, 23.56], [-3.02, 5.61, 23.77], [-3.76, 2.93, 24.29], [-4.79, 4.8, 24.23], [-4.68, 0.15, 24.63], [-2.04, 2.65, 24.79], [-1.25, 4.09, 25.34], [-2.04, 6.01, 25.53], [-2.04, 1.29, 25.82], [-6.72, 6.32, 6.86], [-6.56, 1.53, 7.52], [-7.31, 3.43, 7.49], [-6.63, 4.98, 7.88], [-8.28, 1.02, 8.22], [-8.94, 2.86, 8.65], [-10.05, 4.7, 8.47], [-5.54, 1.97, 9.15], [-9.21, 6.11, 9.25], [-7.52, 5.46, 9.45], [-7.99, 2.82, 10.46], [-6.3, 2.24, 10.66], [-9.93, 6.4, 10.78], [-10.58, 3.66, 11.34], [-6.48, 5.56, 11.4], [-6.4, 0.99, 11.86], [-8.89, 3.4, 11.91], [-8.14, 4.87, 12.32], [-8.17, 0.2, 12.61], [-8.98, 2.1, 13.04], [-10.79, 5.88, 13.37], [-5.59, 1.31, 13.79], [-6.48, 3.11, 14.09], [-10.88, 4.58, 14.53], [-7.35, 0.52, 14.53], [-8.17, 2.4, 14.94], [-9.18, 4.31, 15.08], [-9.85, 1.5, 15.6], [-8.31, 5.74, 15.76], [-6.61, 5.17, 16.0], [-7.15, 2.42, 16.86], [-5.45, 1.85, 17.1], [-9.06, 6.09, 17.25], [-9.73, 3.29, 17.78], [-10.74, 5.2, 17.91], [-5.54, 0.62, 18.33], [-8.02, 3.01, 18.33], [-7.27, 4.49, 18.77], [-8.17, 6.28, 19.06], [-8.12, 1.72, 19.49], [-9.92, 5.5, 19.82], [-9.87, 0.93, 20.24], [-5.63, 2.73, 20.5], [-10.02, 4.19, 20.95], [-6.49, 0.14, 21.01], [-7.3, 2.03, 21.4], [-8.33, 3.94, 21.53], [-8.98, 1.17, 22.06], [-7.46, 5.36, 22.22], [-10.91, 4.77, 22.41], [-6.28, 2.14, 23.31], [-9.74, 1.48, 23.56], [-8.18, 5.61, 23.75], [-8.91, 2.93, 24.29], [-9.95, 4.79, 24.23], [-9.82, 0.14, 24.64], [-7.19, 2.67, 24.8], [-6.39, 4.11, 25.34], [-7.21, 6.03, 25.48], [-7.19, 1.3, 25.83], [-9.35, 2.85, 39.3], [-7.91, 4.99, 39.3], [-6.77, 2.84, 38.96], [-8.2, 0.69, 38.8], [-8.64, 3.92, 37.16], [-10.06, 1.77, 37.17], [-7.48, 1.78, 36.56], [-6.08, 3.92, 36.56], [-9.36, 2.85, 35.02], [-7.92, 5.0, 35.02], [-6.78, 2.84, 34.35], [-8.2, 0.69, 34.31], [-8.64, 3.92, 32.85], [-10.06, 1.77, 32.81], [-7.48, 1.77, 32.08], [-6.08, 3.92, 32.1], [-9.36, 2.85, 30.61], [-7.92, 4.99, 30.6], [-6.79, 2.85, 29.84], [-8.2, 0.7, 29.92], [-8.65, 3.96, 28.27], [-10.04, 1.8, 28.27], [-7.45, 1.77, 27.76], [-6.05, 3.95, 27.65], [-2.78, 5.0, 39.3], [-0.47, 0.68, 39.3], [-10.49, 4.99, 38.96], [-1.63, 2.84, 38.8], [-2.07, 6.08, 37.16], [-3.49, 3.92, 37.17], [-0.91, 3.93, 36.56], [-9.8, 6.07, 36.56], [-2.79, 5.0, 35.02], [-0.48, 0.69, 35.02], [-10.5, 5.0, 34.35], [-1.63, 2.85, 34.31], [-2.07, 6.08, 32.85], [-3.49, 3.92, 32.81], [-0.93, 3.92, 32.08], [-9.79, 6.07, 32.1], [-2.81, 4.99, 30.58], [-0.46, 0.7, 30.59], [-10.51, 4.97, 29.91], [-1.62, 2.86, 29.84], [-2.06, 6.03, 28.37], [-3.5, 3.9, 28.19], [-0.87, 3.95, 27.62], [-9.84, 6.1, 27.8], [-5.63, 0.7, 39.3], [-4.19, 2.83, 39.3], [-3.05, 0.69, 38.96], [-5.35, 4.99, 38.8], [-4.92, 1.77, 37.16], [-7.21, 6.07, 37.17], [-4.63, 6.08, 36.56], [-2.36, 1.76, 36.56], [-5.64, 0.69, 35.02], [-4.2, 2.85, 35.02], [-3.06, 0.69, 34.35], [-5.35, 5.0, 34.31], [-4.92, 1.77, 32.85], [-7.21, 6.08, 32.81], [-4.62, 6.08, 32.1], [-2.33, 1.78, 32.07], [-5.63, 0.68, 30.62], [-4.19, 2.85, 30.63], [-3.03, 0.72, 29.91], [-5.36, 4.96, 29.94], [-4.91, 1.78, 28.38], [-7.2, 6.06, 28.38], [-4.64, 6.05, 27.83], [-2.37, 1.72, 27.74]], "largest_force_eV_per_A": 0.06}, "notes_on_the_results": {"warnings": ["The Fermi level has reached r²SCAN's own conduction band, whose carriers hold it back, so the barriers are less sure. The edges are read just behind the relaxed atoms."]}, "run_times": ["structure search with the learned potential PET-MAD and D3 (192 atoms): 451 s on 16 vCPUs (AMD EPYC).", "r²SCAN+rVV10 potentials and edges of a bulk crystal in our DFT code (20 atoms): 7 s on 16 vCPUs (AMD EPYC).", "HSE06 band edges of a bulk crystal in our DFT code (20 atoms): 10 s on 16 vCPUs (AMD EPYC).", "r²SCAN+rVV10 relaxation of a slab in our DFT code, 5 runs (72 to 192 atoms): 97 to 1,261 s each on 16 vCPUs (AMD EPYC, Intel Xeon).", "r²SCAN+rVV10 single point of a slab in our DFT code, 2 runs (192 atoms): 402 to 416 s each on 60 vCPUs (Intel Xeon).", "r²SCAN+rVV10 single point of a slab in our DFT code, 3 runs (72 to 120 atoms): 152 to 178 s each on 16 vCPUs (AMD EPYC, Intel Xeon)."]}